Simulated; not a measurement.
{"formula": "LaSiF7", "space_group": "P2_1/c", "property": "lattice thermal conductivity", "of": {"temperature_K": 300}, "method": {"name": "the phonons' Boltzmann equation with three-phonon, four-phonon and isotope scattering, and wave-like tunnelling between branches, on forces from r²SCAN", "program": "The DFT code, phono3py 4.13 and FourPhonon 1.3, with our own scripts for the force constants", "known_error": "In our test of r²SCAN near 300 K on 44 crystals that are bonded in three dimensions, it lay typically 13% above single crystals' measured values and 50% above polycrystals', and one in ten was off by a factor of 2."}, "notes": ["The crystal is taken as perfectly ordered, and any mixing of its elements on one kind of site, as in a solid solution, would usually lower the conductivity, and greatly if their masses differ widely.", "The conductivity is a mean over directions, for the perfect lattice as it is at 0 K, whether or not that survives to this temperature.", "The force constants were fitted to the forces in 70 randomly displaced supercells, with Born charges found by perturbation theory with r²SCAN.", "The strongest bonds set the cubic forces' share, which says little of a loosely held atom.", "The carriers' medians are weighted by the heat that each mode carries, and that of the free path needn't be the product of the other two. These medians follow whichever modes still carry the heat, so more scattering can raise them.", "Branches are counted from the lowest at each wavevector.", "The phonons' mesh has 135 wavevectors, and a listed mode's share of the heat is that of all its equivalent wavevectors together. The modes nearest Γ also stand for the longer waves that the mesh misses, so their shares, and those of the lowest frequencies, depend on the mesh. The four-phonon rates are sampled at random, so the lifetime and share of a mode that is scattered mostly that way can be far off.", "Tunnelling between branches is in the conductivity, and is left out of the shares of the heat and of the medians.", "An element's sites are numbered in the order in which the structure lists them.", "Wavevectors q are in the reciprocal axes of the conventional cell.", "The remaining notes are on the crystal's structure and ground state.", "The gap of a halide in r²SCAN is typically 25 to 35% too narrow, by our tests."], "caution": "The crystal's structure or ground state is in some doubt; see the notes after the results.", "structure": {"cell": {"a": 9.026, "b": 5.117, "c": 12.218, "beta": 120.07}, "sites": [["La", "4e", 0.1877, 0.2404, 0.2586], ["Si", "4e", 0.2824, 0.745, 0.0425], ["F", "4e", 0.0653, 0.7391, 0.9554], ["F", "4e", 0.052, 0.6788, 0.7208], ["F", "4e", 0.274, 0.5483, 0.1507], ["F", "4e", 0.274, 0.007, 0.1229], ["F", "4e", 0.2902, 0.0193, 0.4625], ["F", "4e", 0.2918, 0.5575, 0.4355], ["F", "4e", 0.5019, 0.2431, 0.3698]], "relaxed_in": "r²SCAN", "starting_structure": "a guess, made by putting other elements into a known structure and scaling its cell"}, "values": {"conductivity_W_per_m_K": 1.7, "conductivity_by_axis_W_per_m_K": {"a": 1.6, "b": 1.7, "c": 1.8}, "principal_conductivities_W_per_m_K": [1.5, 1.7, 1.8], "isotopically_pure_conductivity_W_per_m_K": 1.7, "conductivity_in_100_nm_grains_W_per_m_K": 1.4, "conductivity_by_axis_within_one_100_nm_grain_W_per_m_K": {"a": 1.4, "b": 1.5, "c": 1.6}, "frequency_below_which_heat_is_carried_in_100_nm_grains_cm-1": {"50%": 48, "90%": 370}, "percent_of_heat_by_the_lowest_three_branches_in_100_nm_grains": 66, "lattice_thermal_diffusivity_mm2_per_s": 0.7, "isochoric_heat_capacity_MJ_per_m3_K": 2.39, "heat_carriers": {"median_free_path_nm": 13, "median_speed_km_per_s": 2.7, "median_lifetime_ps": 4.7, "percent_of_heat_capacity_that_carries_half_the_heat": 0.61}, "frequency_below_which_heat_is_carried_cm-1": {"50%": 44, "90%": 251}, "percent_of_heat_by_frequency_cm-1": {"0 to 100": 80, "100 to 200": 9, "200 to 300": 2, "300 to 400": 1, "400 to 500": 1, "500 to 600": 3, "over 600": 4}, "percent_of_heat_by_branch": {"1": 29, "2": 29, "3": 14, "4": 1, "5": 2, "6": 1, "7 to 108": 25}, "modes_that_carry_the_most_heat": [{"branch": 1, "at": "q = (1/5, 1/9, −1/3)", "equivalent_wavevectors": 4, "frequency_cm-1": 22, "speed_km_per_s": 3.2, "lifetime_ps": 11, "percent_of_heat": 3.6}, {"branch": 2, "at": "q = (1/5, 0, 0)", "equivalent_wavevectors": 2, "frequency_cm-1": 23, "speed_km_per_s": 2.8, "lifetime_ps": 25, "percent_of_heat": 3.6}, {"branch": 1, "at": "q = (0, 1/9, 0)", "equivalent_wavevectors": 2, "frequency_cm-1": 17, "speed_km_per_s": 2.4, "lifetime_ps": 38, "percent_of_heat": 3.4}, {"branch": 2, "at": "q = (1/5, 1/9, −1/3)", "equivalent_wavevectors": 4, "frequency_cm-1": 32, "speed_km_per_s": 3.0, "lifetime_ps": 12, "percent_of_heat": 3.4}, {"branch": 2, "at": "q = (1/5, 1/9, 0)", "equivalent_wavevectors": 4, "frequency_cm-1": 37, "speed_km_per_s": 3.6, "lifetime_ps": 7.8, "percent_of_heat": 3.0}, {"branch": 3, "at": "q = (1/5, 1/9, 0)", "equivalent_wavevectors": 4, "frequency_cm-1": 53, "speed_km_per_s": 4.6, "lifetime_ps": 4.4, "percent_of_heat": 2.9}, {"branch": 3, "at": "q = (0, 1/9, 0)", "equivalent_wavevectors": 2, "frequency_cm-1": 29, "speed_km_per_s": 4.0, "lifetime_ps": 11, "percent_of_heat": 2.7}, {"branch": 2, "at": "q = (0, 1/9, 1/3)", "equivalent_wavevectors": 4, "frequency_cm-1": 44, "speed_km_per_s": 3.8, "lifetime_ps": 5.7, "percent_of_heat": 2.7}], "heat_capacity_weighted_anharmonic_linewidth_percent_of_frequency": 3.8, "that_linewidth_without_four_phonon_scattering_percent": 2.4, "cubic_forces_at_classical_thermal_displacements_percent_of_harmonic": 14, "four_phonon_percent_of_heat_carrying_phonons_scattering": 21, "tunnelling_percent_of_conductivity": 24}, "ground_state": {"method": "r²SCAN", "program": "dft", "energy_above_hull_meV_per_atom": 0, "magnetic_order": "none"}, "notes_on_the_results": {"notes": ["The direction of the lowest principal value lies 12° from the normal to b and c.", "The conductivity would be 32% higher without four-phonon scattering, and unchanged in the relaxation-time approximation.", "Our own correction for the longest sound waves, which phono3py's mesh samples poorly, gives 13% of the conductivity.", "The grains' walls are taken to scatter every phonon. The conductivity in grains includes 0.41 W/(m K) of tunnelling, which was calculated again with the walls' scattering added to the modes' widths. The values by axis within one grain include tunnelling.", "Tunnelling isn't calculated again for the mean values without four-phonon scattering and with one isotope of each element, but is held at 0.41 W/(m K).", "By the fitted force constants, the lowest optical mode at Γ is 56 cm⁻¹, with 89% of its kinetic energy on F (28% on F7 and 17% on F5) and 10% on La; and the lowest mode of the waves that double the cell, at q = (1/2, 1/2, 0), is 32 cm⁻¹, with 58% of its kinetic energy on La and 37% on F (13% on F2). Under 40 cm⁻¹ the fit can be off by tens of cm⁻¹, and can hide a weak instability. A mode can be low because its atoms are heavy, so these shares needn't show which atom is held most loosely.", "A separate calculation of its harmonic spectrum, by frozen waves, found no imaginary mode at its own wavevectors.", "The remaining notes are on the crystal's structure and ground state.", "The crystal's relaxation moved far from the starting structure."]}, "run_times": {"this_property": ["Drawing of randomly displaced supercells: 3 s on 4 vCPUs (AMD EPYC).", "r²SCAN single point, 74 runs: from 13 s (108 atoms, 3 k-points) to 2.1 min (180 atoms, 6 k-points) on 16 vCPUs (Intel Xeon), summing to 42 min.", "r²SCAN DFPT permittivity and Born charges with their ground state (36 atoms, 24 k-points, further k-points of its own for the field's response): 41 s on 16 vCPUs (Intel Xeon).", "phono3py and FourPhonon, phonon Boltzmann transport with three-phonon scattering and randomly sampled four-phonon processes, after a fit of force constants to given forces (36 atoms, 135 three-phonon q-points): 13 min on 16 vCPUs (Intel Xeon).", "Together these used 15 vCPU-hours."]}}